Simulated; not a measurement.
{"material": "P4₂/nmc ZrO₂(100) on Fm-3m Mg₂Ge(110)", "family": "junctions of semiconductors and insulators", "design": {"substrate": "Mg2Ge", "film": "ZrO2 P4_2/nmc", "fit": 1}, "method": "One abrupt interface between two stoichiometric slabs in vacuum, at 0 K, with the film strained to the substrate. Indices are on the axes of each space group's standard setting. Each crystal was relaxed beforehand in r²SCAN+rVV10 in VASP. The learned potential PET-MAD ranked its faces and endings, and with D3 chose the arrangement, and but for magnetic metals and some other magnets set the film's thinning and inner displacements and each slab's far face, which DFT holds as they are. r²SCAN+rVV10 in our DFT code (PAW, 480 eV, dipole correction) relaxed up to 6 Å on each side of the interface, and the same atoms of each slab alone, for up to three pairs of endings. The values are those of the pair with the highest work of separation less the cost of its two cuts, which is the potential's less what the bare slabs gain in DFT. Band edges are those of the unstrained bulk crystals in HSE06, plus any spin–orbit shift from r²SCAN in VASP, lined up by the atoms' potentials in each slab's middle, and followed to the interface along any field there.", "check_against_measurements": {"summary": "The valence offsets were compared with published measurements on 103 pairs, whatever face was measured, and the conduction offsets on 40, many of them derived from measured gaps. They were 0.91 and 0.93 eV off (root mean square). Half of the valence offsets were within 0.38 eV, but 19 missed by over 1 eV, and the worst by 3.9 eV. Sorted afterwards, those with a face that is said to be made neutral by a partly filled plane, or with a warning of a field, did no better than predicting no change, and those with a gap of over 6 eV were about 1.2 eV off. The work and the dipole are unchecked. About a fifth of the library was added after this comparison: most of its magnets, ordered alloys and semimetals, every crystal of over 24 atoms, and those with Pr, Nd or a noble gas.", "properties": {"valence offset": {"bar": "missed, with a mean error in a change of 0.92 eV, against a bar of 0.35 and 1.76 for predicting no change", "least_change_taken_as_resolved": "0.95 eV"}, "conduction offset": {"bar": "missed, with a mean error in a change of 0.70 eV, against a bar of 0.35 and 1.42 for predicting no change", "least_change_taken_as_resolved": "0.95 eV"}}}, "known_limit": "Our DFT code often warns that a k-mesh, which is shifted off Γ, lacks the crystal's symmetry. For 107 bulk crystals with that warning, the HSE06 gaps were within 0.1 eV of VASP's. Its effect on the slabs is untested.", "warnings": ["Nothing tests how far the two crystals would react in time, or whether this interface could be grown. Other faces, endings or oxygen contents can give very different values."], "caution": "Some of these results are doubtful; see the notes after them.", "substrate": {"formula": "Mg2Ge", "space_group": "Fm-3m", "lattice_lengths_A": [6.343, 6.343, 6.343], "face": "(110)", "cells_in_the_ending": 1, "outer_planes_before_relaxing": "Mg₂Ge, Mg₂Ge at 2.2 Å", "on_the_relaxed_bare_face": "each element's outermost atom lies at a depth of 0.0 Å for Ge and 0.1 Å for Mg", "hse06_gap_eV": 0.42, "r2scan_rvv10_gap_without_spin_orbit_coupling_eV": 0.39, "spin_orbit_coupling_included": true, "bare_ionisation_energy_eV": 4.12, "bare_electron_affinity_eV": 3.7}, "film": {"formula": "ZrO2", "space_group": "P4_2/nmc", "lattice_lengths_A": [3.596, 3.596, 5.201], "face": "(100)", "cells_in_the_ending": 1, "outer_planes_before_relaxing": "ZrO₂, ZrO₂ at 1.8 Å", "on_the_relaxed_bare_face": "each element's outermost atom lies at a depth of 0.0 Å for O and 0.3 Å for Zr", "note": "The lattice lengths are the unstrained crystal's, and the bare levels the strained film's.", "hse06_gap_eV": 5.69, "r2scan_rvv10_gap_without_spin_orbit_coupling_eV": 4.58, "spin_orbit_coupling_included": true, "bare_ionisation_energy_eV": 6.97, "bare_electron_affinity_eV": 1.27}, "fit": "3 cells of ZrO₂(100) on 2 of Mg₂Ge(110), with [011] along [001], in 56.9 Å² and 159 atoms; the film is strained by +1.8% and −0.4% in the plane and −0.8% along its normal", "values": {"valence_offset_eV": -4.61, "conduction_offset_eV": 0.66, "work_of_separation_J_per_m2": 1.59, "shortest_distance_across_A": 1.92, "interface_dipole_eV": -1.77, "alignment": "straddling (type I), with the lower conduction edge in Mg₂Ge and the higher valence edge in Mg₂Ge"}, "standard_errors": {}, "definitions": {"valence_offset_eV": "The film's valence edge less the substrate's.", "conduction_offset_eV": "The film's conduction edge less the substrate's.", "work_of_separation_J_per_m2": "The energy to part the interface into two relaxed slabs, with the film still strained.", "shortest_distance_across_A": "The shortest distance between an atom of the substrate and one of the film.", "interface_dipole_eV": "How far joining raises the film's levels against the substrate's, from where a common vacuum level puts them."}, "search": ["the learned potential PET-MAD, with D3's dispersion, relaxed 32 placings, and has a work of separation of 1.83 J/m² for this one", "Mg₂Ge ends, before relaxing and in one cell of its face, in Mg₂Ge, Mg₂Ge at 2.2 Å", "ZrO₂ ends, before relaxing and in one cell of its face, in ZrO₂, ZrO₂ at 1.8 Å"], "other_endings": [], "bonding": "shortest distance across 1.92 Å (O–Mg, the film's atom first); contacts within 1.17 times their covalent radii and 0.7 Å of both atoms' shortest: O–Mg 7.0 per nm² at 1.92–2.09 Å, Zr–Ge 3.5 per nm² at 2.72–3.10 Å, Zr–Mg 1.8 per nm² at 3.45 Å", "structure": {"cell_A": [[0.0, 6.342, 0.0], [-8.97, 0.0, 0.0], [0.0, 0.0, 53.76]], "symbols": "Mg Mg Ge Mg Mg Ge Mg Mg Ge Mg Mg Ge Mg Mg Ge Mg Mg Ge Mg Mg Ge Mg Mg Ge Mg Mg Ge Mg Mg Ge Mg Mg Ge Mg Mg Ge Mg Mg Ge Mg Mg Ge Mg Mg Ge Mg Mg Ge Mg Mg Ge Mg Mg Ge Mg Mg Ge Mg Mg Ge Zr O O Zr O O Zr O O Zr O O Zr O O Zr O O Zr O O Zr O O Zr O O Zr O O Zr O O Zr O O Zr O O Zr O O Zr O O Zr O O Zr O O Zr O O Zr O O Zr O O Zr O O Zr O O Zr O O Zr O O Zr O O Zr O O Zr O O Zr O O Zr O O Zr O O Zr O O Zr O O Zr O O", "substrate_atoms": 60, "positions_from_the_learned_potential_A": [[-4.48, 4.63, 6.6], [-4.48, 1.71, 6.6], [-2.24, 3.17, 6.5], [-2.24, 1.61, 8.75], [-2.24, 4.73, 8.75], [-4.48, 0.0, 8.72], [-4.48, 4.76, 11.02], [-4.48, 1.59, 11.02], [-2.24, 3.17, 11.02], [-2.24, 1.59, 13.26], [-2.24, 4.76, 13.26], [-4.48, 0.0, 13.26], [-4.48, 4.76, 15.5], [-4.48, 1.59, 15.5], [-2.24, 3.17, 15.5], [-2.24, 1.59, 17.74], [-2.24, 4.76, 17.74], [-4.48, 0.0, 17.74], [-4.48, 4.76, 19.99], [-4.48, 1.59, 19.99], [-2.24, 3.17, 19.99], [-2.24, 1.61, 22.27], [-2.23, 4.76, 22.29], [-4.48, 0.0, 22.2], [-4.6, 4.74, 24.44], [-4.45, 1.61, 24.53], [-2.23, 3.17, 24.58], [-1.47, 1.84, 27.56], [-2.28, 5.35, 26.12], [-4.55, 0.05, 26.63], [-8.97, 4.63, 6.6], [-8.97, 1.71, 6.6], [-6.73, 3.17, 6.5], [-6.73, 1.61, 8.75], [-6.73, 4.73, 8.75], [-8.97, 0.0, 8.72], [0.0, 4.76, 11.02], [0.0, 1.59, 11.02], [-6.73, 3.17, 11.02], [-6.73, 1.59, 13.26], [-6.73, 4.76, 13.26], [0.0, 0.0, 13.26], [0.0, 4.76, 15.5], [0.0, 1.59, 15.5], [-6.73, 3.17, 15.5], [-6.73, 1.59, 17.74], [-6.73, 4.76, 17.74], [0.0, 0.0, 17.74], [0.0, 4.76, 19.99], [0.0, 1.59, 19.99], [-6.73, 3.17, 19.99], [-6.73, 1.57, 22.24], [-6.74, 4.74, 22.21], [-0.01, 0.0, 22.2], [-8.89, 4.69, 24.46], [-0.04, 1.49, 24.58], [-6.75, 3.11, 24.39], [-6.66, 1.55, 26.79], [-6.65, 4.76, 26.67], [-8.91, 6.2, 26.79], [-7.47, 2.7, 46.94], [-0.64, 2.85, 47.26], [-8.2, 4.84, 47.21], [-1.46, 1.68, 45.67], [-8.25, 1.59, 45.42], [-6.73, 3.74, 45.4], [-7.26, 3.0, 43.49], [-0.32, 3.31, 43.48], [-7.8, 5.4, 43.64], [-1.24, 2.0, 41.82], [-8.12, 1.78, 41.82], [-6.62, 3.9, 41.82], [-7.23, 3.04, 40.03], [-0.34, 3.27, 40.03], [-7.82, 5.37, 40.03], [-1.24, 2.0, 38.25], [-8.12, 1.78, 38.25], [-6.62, 3.9, 38.25], [-7.23, 3.04, 36.47], [-0.34, 3.27, 36.46], [-7.82, 5.37, 36.46], [-1.24, 2.0, 34.68], [-8.12, 1.78, 34.68], [-6.62, 3.9, 34.68], [-7.22, 3.04, 32.95], [-0.28, 3.27, 33.1], [-7.82, 5.32, 32.8], [-1.53, 1.81, 30.9], [-8.35, 1.8, 31.1], [-6.31, 3.58, 31.05], [-7.53, 3.02, 29.52], [-0.73, 3.04, 29.03], [-8.13, 5.02, 29.76], [-1.49, 4.81, 46.94], [-3.63, 4.96, 47.26], [-2.22, 0.61, 47.21], [-4.45, 3.79, 45.67], [-2.27, 3.7, 45.42], [-0.75, 5.85, 45.4], [-1.28, 5.12, 43.49], [-3.31, 5.42, 43.48], [-1.82, 1.17, 43.64], [-4.23, 4.12, 41.82], [-2.14, 3.89, 41.82], [-0.64, 6.01, 41.82], [-1.25, 5.16, 40.03], [-3.33, 5.38, 40.03], [-1.84, 1.14, 40.03], [-4.23, 4.12, 38.25], [-2.14, 3.89, 38.25], [-0.64, 6.01, 38.25], [-1.25, 5.16, 36.47], [-3.33, 5.38, 36.46], [-1.84, 1.14, 36.46], [-4.23, 4.12, 34.68], [-2.14, 3.89, 34.68], [-0.64, 6.01, 34.68], [-1.2, 5.04, 32.97], [-3.35, 5.32, 32.83], [-2.06, 1.32, 32.83], [-4.19, 4.06, 31.26], [-2.01, 3.81, 31.21], [-0.92, 6.1, 31.17], [-1.31, 5.06, 29.48], [-3.48, 4.89, 29.44], [-2.21, 0.8, 29.18], [-4.48, 0.58, 46.94], [-6.62, 0.73, 47.26], [-5.21, 2.72, 47.21], [-7.44, 5.91, 45.67], [-5.26, 5.82, 45.42], [-3.74, 1.62, 45.4], [-4.27, 0.89, 43.49], [-6.3, 1.19, 43.48], [-4.81, 3.29, 43.64], [-7.22, 6.23, 41.82], [-5.13, 6.0, 41.82], [-3.63, 1.79, 41.82], [-4.24, 0.93, 40.03], [-6.32, 1.15, 40.03], [-4.83, 3.26, 40.03], [-7.22, 6.23, 38.25], [-5.13, 6.0, 38.25], [-3.63, 1.79, 38.25], [-4.24, 0.93, 36.47], [-6.32, 1.15, 36.46], [-4.83, 3.26, 36.46], [-7.22, 6.23, 34.68], [-5.13, 6.0, 34.68], [-3.63, 1.79, 34.68], [-4.25, 0.95, 32.94], [-6.38, 1.13, 32.84], [-4.79, 3.14, 32.99], [-7.28, 0.0, 31.06], [-5.18, 5.92, 31.14], [-3.82, 1.88, 30.88], [-4.35, 0.44, 29.37], [-6.35, 1.13, 29.47], [-6.72, 3.22, 27.79]], "relaxed_positions_A": [[-4.48, 4.63, 6.6], [-4.48, 1.71, 6.6], [-2.24, 3.17, 6.5], [-2.24, 1.61, 8.75], [-2.24, 4.73, 8.75], [-4.48, 0.0, 8.72], [-4.48, 4.76, 11.02], [-4.48, 1.59, 11.02], [-2.24, 3.17, 11.02], [-2.24, 1.59, 13.26], [-2.24, 4.76, 13.26], [-4.48, 0.0, 13.26], [-4.48, 4.76, 15.5], [-4.48, 1.59, 15.5], [-2.24, 3.17, 15.5], [-2.24, 1.59, 17.74], [-2.24, 4.76, 17.74], [-4.48, 0.0, 17.74], [-4.48, 4.76, 19.99], [-4.48, 1.59, 19.99], [-2.24, 3.17, 19.99], [-2.24, 1.61, 22.26], [-2.23, 4.77, 22.27], [-4.48, 0.0, 22.23], [-4.58, 4.73, 24.42], [-4.46, 1.61, 24.51], [-2.23, 3.17, 24.64], [-1.55, 1.87, 27.52], [-2.28, 5.33, 26.14], [-4.55, 0.08, 26.66], [-8.97, 4.63, 6.6], [-8.97, 1.71, 6.6], [-6.73, 3.17, 6.5], [-6.73, 1.61, 8.75], [-6.73, 4.73, 8.75], [-8.97, 0.0, 8.72], [0.0, 4.76, 11.02], [0.0, 1.59, 11.02], [-6.73, 3.17, 11.02], [-6.73, 1.59, 13.26], [-6.73, 4.76, 13.26], [0.0, 0.0, 13.26], [0.0, 4.76, 15.5], [0.0, 1.59, 15.5], [-6.73, 3.17, 15.5], [-6.73, 1.59, 17.74], [-6.73, 4.76, 17.74], [0.0, 0.0, 17.74], [0.0, 4.76, 19.99], [0.0, 1.59, 19.99], [-6.73, 3.17, 19.99], [-6.74, 1.58, 22.23], [-6.74, 4.75, 22.2], [-0.01, 0.01, 22.24], [-8.9, 4.7, 24.45], [-0.06, 1.51, 24.57], [-6.75, 3.12, 24.4], [-6.68, 1.58, 26.72], [-6.66, 4.75, 26.66], [-8.92, 6.22, 26.85], [-7.47, 2.68, 46.94], [-0.64, 2.83, 47.26], [-8.2, 4.82, 47.22], [-1.46, 1.66, 45.67], [-8.25, 1.57, 45.42], [-6.73, 3.72, 45.4], [-7.26, 2.99, 43.49], [-0.32, 3.29, 43.48], [-7.8, 5.38, 43.64], [-1.24, 1.98, 41.82], [-8.12, 1.76, 41.82], [-6.62, 3.88, 41.82], [-7.23, 3.02, 40.04], [-0.34, 3.25, 40.03], [-7.82, 5.35, 40.03], [-1.24, 1.98, 38.25], [-8.12, 1.76, 38.25], [-6.62, 3.88, 38.25], [-7.23, 3.02, 36.47], [-0.34, 3.25, 36.47], [-7.82, 5.35, 36.47], [-1.24, 1.98, 34.68], [-8.12, 1.76, 34.68], [-6.62, 3.88, 34.68], [-7.22, 3.03, 32.91], [-0.26, 3.29, 33.15], [-7.81, 5.33, 32.82], [-1.52, 1.82, 30.89], [-8.34, 1.82, 31.15], [-6.29, 3.56, 31.05], [-7.53, 2.98, 29.51], [-0.75, 3.04, 29.05], [-8.1, 4.98, 29.78], [-1.49, 4.79, 46.94], [-3.63, 4.94, 47.26], [-2.22, 0.59, 47.22], [-4.45, 3.78, 45.67], [-2.27, 3.69, 45.42], [-0.75, 5.84, 45.4], [-1.28, 5.1, 43.49], [-3.31, 5.4, 43.48], [-1.82, 1.15, 43.64], [-4.23, 4.1, 41.82], [-2.14, 3.87, 41.82], [-0.64, 6.0, 41.82], [-1.25, 5.14, 40.04], [-3.33, 5.36, 40.03], [-1.84, 1.12, 40.03], [-4.23, 4.1, 38.25], [-2.14, 3.87, 38.25], [-0.64, 6.0, 38.25], [-1.25, 5.14, 36.47], [-3.33, 5.36, 36.47], [-1.84, 1.12, 36.47], [-4.23, 4.1, 34.68], [-2.14, 3.87, 34.68], [-0.64, 6.0, 34.68], [-1.2, 5.04, 32.93], [-3.35, 5.33, 32.87], [-2.02, 1.29, 32.85], [-4.16, 4.05, 31.27], [-2.0, 3.8, 31.28], [-0.89, 6.11, 31.14], [-1.25, 5.08, 29.42], [-3.44, 4.88, 29.48], [-2.22, 0.83, 29.18], [-4.48, 0.57, 46.94], [-6.62, 0.72, 47.26], [-5.21, 2.7, 47.22], [-7.44, 5.89, 45.67], [-5.26, 5.8, 45.42], [-3.74, 1.61, 45.4], [-4.27, 0.87, 43.49], [-6.3, 1.18, 43.48], [-4.81, 3.27, 43.64], [-7.22, 6.21, 41.82], [-5.13, 5.99, 41.82], [-3.63, 1.77, 41.82], [-4.24, 0.91, 40.04], [-6.32, 1.13, 40.03], [-4.83, 3.24, 40.03], [-7.22, 6.21, 38.25], [-5.13, 5.99, 38.25], [-3.63, 1.77, 38.25], [-4.24, 0.91, 36.47], [-6.32, 1.13, 36.47], [-4.83, 3.24, 36.47], [-7.22, 6.21, 34.68], [-5.13, 5.99, 34.68], [-3.63, 1.77, 34.68], [-4.24, 0.94, 32.9], [-6.36, 1.13, 32.87], [-4.78, 3.14, 33.0], [-7.26, 0.0, 31.05], [-5.17, 5.91, 31.17], [-3.8, 1.87, 30.92], [-4.32, 0.41, 29.35], [-6.35, 1.12, 29.52], [-6.71, 3.2, 27.79]], "largest_force_eV_per_A": 0.018}, "notes_on_the_results": {"warnings": ["The joined cell has rearranged, moving an atom of O in ZrO₂ by 2.4 Å, and another search could end elsewhere."]}, "run_times": ["structure search with the learned potential PET-MAD and D3 (159 atoms): 454 s on 16 vCPUs (AMD EPYC).", "r²SCAN+rVV10 potentials and edges of a bulk crystal in our DFT code, 2 runs (3 to 6 atoms): 4 s each on 16 vCPUs (AMD EPYC).", "HSE06 band edges of a bulk crystal in our DFT code, 2 runs (3 to 6 atoms): 6 to 9 s each on 16 vCPUs (AMD EPYC).", "r²SCAN+rVV10 relaxation of a slab in our DFT code, 3 runs (60 to 159 atoms): 67 to 911 s each on 16 vCPUs (AMD EPYC, Intel Xeon).", "r²SCAN+rVV10 single point of a slab in our DFT code, 3 runs (60 to 159 atoms): 77 to 508 s each on 16 vCPUs (Intel Xeon)."]}